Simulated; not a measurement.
{"formula": "RaLaBr4", "space_group": "C2/c", "property": "plasma frequency and Fermi velocity", "method": {"name": "r²SCAN+rVV10", "program": "The DFT code and BoltzTraP2 26.3.1", "known_error": "In our tests on 28 metals, its plasma frequencies missed the measured ones by 13% in the median and were mostly too high, most of all in the magnets Fe and FeSn, at 1.7 and 2.6 times the measured."}, "notes": ["The remaining notes are on the crystal's structure and ground state.", "Nearly all the compounds of Ra from which the hull is built are copies of like elements' compounds, so a missing competing phase is likelier than usual."], "caution": "Some of these results are doubtful; see the notes after them.", "values": {"plasma_frequency_eV": null, "rms_fermi_velocity_1e5_m_per_s": null, "resistivity_times_mean_free_path_1e-16_ohm_m2": null}, "structure": {"cell": {"a": 9.796, "b": 14.202, "c": 7.031, "beta": 121.38}, "sites": [["Ra", "4e", 0, 0.1365, 0.25], ["La", "4e", 0, 0.5006, 0.25], ["Br", "8f", 0.1127, 0.3277, 0.5823], ["Br", "8f", 0.2069, 0.0639, 0.7863]], "relaxed_in": "r²SCAN+rVV10", "starting_structure": "a guess, made by putting other elements into another crystal's structure, with its cell estimated from like compounds, by learned potentials and a fit to DFT's volumes"}, "ground_state": {"method": "r²SCAN+rVV10", "program": "dft", "energy_above_hull_meV_per_atom": 1, "magnetic_order": "none"}, "notes_on_the_results": {"notes": ["The sums over the Fermi surface are at 300 K, without spin–orbit coupling. The plasma frequency is Drude's, unscreened. All electrons are taken to have one mean free path λ, which isn't calculated. Correlations that make electrons heavier are left out. The figures below failed a check, so they are only a guide, and aren't given as values.", "The plasma frequency is 2.35 eV along c, 0.38 normal to the bc plane and 0.09 along b, with a root mean square of 1.38. The root-mean-square velocity is 5.43 × 10⁵ m/s. On their own k-mesh, these sums have 0.086 states per eV and atom at the Fermi level.", "The resistivity times λ is 53.1 × 10⁻¹⁶ Ω m² along c, 1300 normal to the bc plane and 20000 along b, with a harmonic mean of 153. A product of over 999 isn't given as a value, since it is only rough, and the k-mesh's noise can make it far too low.", "These figures aren't settled: between the two densest k-meshes that were used, the lowest, the middle and the highest plasma frequency differ by 0.03, 0.05 and 0.21 eV, and their root mean square by 9%.", "A plasma frequency under 0.2 eV may be mostly the k-mesh's noise.", "These figures fail our check of the slopes at some points, where the interpolated ones are about 17% too shallow.", "The remaining notes are on the crystal's structure and ground state.", "The ground state's bands, in r²SCAN+rVV10, touch or overlap only slightly, and that functional can close a real gap."]}, "run_times": {"this_property": ["r²SCAN+rVV10 single point with band energies, 32 runs (12 atoms, 60 k-points): from 46 s (bands at 63 k-points) to 8.6 min (bands at 1,377 k-points) on 16 vCPUs (Intel Xeon), summing to 1.9 h.", "BoltzTraP2, band interpolation and Boltzmann transport, 5 runs (12 atoms, 4 bands): from 2 s (63 irreducible k-points) to 55 s (3,003 irreducible k-points) on 4 vCPUs (AMD EPYC), summing to 68 s.", "BoltzTraP2, band interpolation and Boltzmann transport, 2 runs (12 atoms, 4 bands): 3.2 min (8,257 irreducible k-points) and 18 min (16,678 irreducible k-points) on 32 vCPUs.", "Together these used 42 vCPU-hours."]}}